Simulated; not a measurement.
{"formula": "Zr3Se4", "space_group": "P6_3/m", "property": "plasma frequency and Fermi velocity", "method": {"name": "r²SCAN+rVV10", "program": "The DFT code and BoltzTraP2 26.3.1", "known_error": "In our tests on 28 metals, its plasma frequencies missed the measured ones by 13% in the median and were mostly too high, most of all in the magnets Fe and FeSn, at 1.7 and 2.6 times the measured."}, "notes": ["BoltzTraP2 interpolated the bands from 3675 irreducible k-points. The sums over the Fermi surface are at 300 K, without spin–orbit coupling. The plasma frequency is Drude's, unscreened. All electrons are taken to have one mean free path λ, which isn't calculated. Correlations that make electrons heavier are left out."], "caution": "The crystal's structure or ground state is in some doubt; see the notes after the results.", "values": {"plasma_frequency_eV": 1.85, "rms_fermi_velocity_1e5_m_per_s": 3.86, "resistivity_times_mean_free_path_1e-16_ohm_m2": 57.5, "lowest_plasma_frequency_eV": 1.63, "highest_plasma_frequency_eV": 1.95, "resistivity_times_mean_free_path_along_best_axis_1e-16_ohm_m2": 52.1, "resistivity_times_mean_free_path_along_worst_axis_1e-16_ohm_m2": 72.6}, "structure": {"cell": {"a": 10.417, "c": 3.741}, "sites": [["Zr", "6h", 0.4874, 0.1305, 0.25], ["Se", "2c", "1/3", "2/3", 0.25], ["Se", "6h", 0.351, 0.2995, 0.25]], "relaxed_in": "r²SCAN+rVV10", "starting_structure": "a guess, made by putting other elements into another crystal's structure, and relaxing or resizing it with learned potentials"}, "ground_state": {"method": "r²SCAN+rVV10", "program": "dft", "energy_above_hull_meV_per_atom": 41, "magnetic_order": "none"}, "notes_on_the_results": {"notes": ["The plasma frequency is 1.95 eV in the ab plane and 1.63 along c, with a root mean square of 1.85. On their own k-mesh, these sums have 0.22 states per eV and atom at the Fermi level.", "The resistivity times λ is 52.1 × 10⁻¹⁶ Ω m² in the ab plane and 72.6 along c, with a harmonic mean of 57.5.", "The remaining notes are on the crystal's structure and ground state.", "Learned potentials relaxed some other structures of this formula and put them higher, and DFT didn't calculate them, so one may still be lower."]}, "run_times": {"this_property": ["r²SCAN+rVV10 single point with band energies, 13 runs (14 atoms, 176 k-points): from 14 s (bands at 35 k-points) to 1.8 min (bands at 1,225 k-points) on 16 vCPUs (AMD EPYC), summing to 10 min.", "BoltzTraP2, band interpolation and Boltzmann transport, 5 runs (14 atoms, 7 bands): from 3 s (182 irreducible k-points) to 14 s (1,300 irreducible k-points) on 4 vCPUs (AMD EPYC), summing to 34 s.", "BoltzTraP2, band interpolation and Boltzmann transport (14 atoms, 7 bands, 3,675 irreducible k-points): 72 s on 32 vCPUs (Intel Xeon).", "Together these used 3.5 vCPU-hours."]}}